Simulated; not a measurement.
{"material": "Fm-3m PbS(100) on P-3m1 Ba₅Ta₄O₁₅(0001)", "family": "junctions of semiconductors and insulators", "design": {"substrate": "Ba5Ta4O15", "film": "PbS", "fit": 1}, "method": "One abrupt interface between two stoichiometric slabs in vacuum, at 0 K, with the film strained to the substrate. Indices are on the axes of each space group's standard setting. Each crystal was relaxed beforehand in r²SCAN+rVV10 in VASP. The learned potential PET-MAD ranked its faces and endings, and with D3 chose the arrangement, and but for magnetic metals and some other magnets set the film's thinning and inner displacements and each slab's far face, which DFT holds as they are. r²SCAN+rVV10 in our DFT code (PAW, 480 eV, dipole correction) relaxed up to 6 Å on each side of the interface, and the same atoms of each slab alone, for up to three pairs of endings. The values are those of the pair with the highest work of separation less the cost of its two cuts, which is the potential's less what the bare slabs gain in DFT. Band edges are those of the unstrained bulk crystals in HSE06, plus any spin–orbit shift, lined up by the atoms' potentials in each slab's middle, and followed to the interface along any field there. The spin–orbit shifts of PbS are HSE06's own, on that build. They're how far the whole zone's edges move, against the mean potential, when the coupling is turned on. The spin–orbit shifts of Ba₅Ta₄O₁₅ are from r²SCAN in VASP.", "check_against_measurements": {"summary": "The valence offsets were compared with published measurements on 103 pairs, whatever face was measured, and the conduction offsets on 40, many of them derived from measured gaps. They were 0.91 and 0.93 eV off (root mean square). Half of the valence offsets were within 0.38 eV, but 19 missed by over 1 eV, and the worst by 3.9 eV. Sorted afterwards, those with a face that is said to be made neutral by a partly filled plane, or with a warning of a field, did no better than predicting no change, and those with a gap of over 6 eV were about 1.2 eV off. The work and the dipole are unchecked. About a fifth of the library was added after this comparison: most of its magnets, ordered alloys and semimetals, every crystal of over 24 atoms, and those with Pr, Nd or a noble gas.", "properties": {"valence offset": {"bar": "missed, with a mean error in a change of 0.92 eV, against a bar of 0.35 and 1.76 for predicting no change", "least_change_taken_as_resolved": "0.95 eV"}, "conduction offset": {"bar": "missed, with a mean error in a change of 0.70 eV, against a bar of 0.35 and 1.42 for predicting no change", "least_change_taken_as_resolved": "0.95 eV"}}}, "known_limit": "Our DFT code often warns that a k-mesh, which is shifted off Γ, lacks the crystal's symmetry. For 107 bulk crystals with that warning, the HSE06 gaps were within 0.1 eV of VASP's. Its effect on the slabs is untested.", "warnings": ["Nothing tests how far the two crystals would react in time, or whether this interface could be grown. Other faces, endings or oxygen contents can give very different values."], "caution": "Some of these results are doubtful; see the notes after them.", "substrate": {"formula": "Ba5Ta4O15", "space_group": "P-3m1", "lattice_lengths_A": [5.779, 5.779, 11.782], "face": "(0001)", "cells_in_the_ending": 1, "outer_planes_before_relaxing": "Ba, O₃ at 0.5 Å, Ta at 1.4 Å, BaO₃ at 2.8 Å", "on_the_relaxed_bare_face": "each element's outermost atom lies at a depth of 0.0 Å for Ba, 0.3 Å for O and 1.2 Å for Ta", "hse06_gap_eV": 4.35, "r2scan_rvv10_gap_without_spin_orbit_coupling_eV": 3.53, "spin_orbit_coupling_included": true, "bare_ionisation_energy_eV": 5.79, "bare_electron_affinity_eV": 1.45}, "film": {"formula": "PbS", "space_group": "Fm-3m", "lattice_lengths_A": [5.944, 5.944, 5.944], "face": "(100)", "cells_in_the_ending": 1, "outer_planes_before_relaxing": "PbS, PbS at 3.0 Å", "on_the_relaxed_bare_face": "each element's outermost atom lies at a depth of 0.0 Å for Pb and 0.1 Å for S", "note": "The lattice lengths are the unstrained crystal's, and the bare levels the strained film's.", "hse06_gap_eV": 0.3, "r2scan_rvv10_gap_without_spin_orbit_coupling_eV": 0.59, "spin_orbit_coupling_included": true, "bare_ionisation_energy_eV": 4.35, "bare_electron_affinity_eV": 4.05}, "fit": "5 cells of PbS(100) on 3 of Ba₅Ta₄O₁₅(0001), with [001] along [11-20], in 86.8 Å² and 224 atoms; the film is strained by +1.0% and −2.8% in the plane and +0.5% along its normal", "values": {"valence_offset_eV": 2.86, "conduction_offset_eV": -1.19, "work_of_separation_J_per_m2": 0.53, "shortest_distance_across_A": 2.53, "interface_dipole_eV": 1.42, "alignment": "straddling (type I), with the lower conduction edge in PbS and the higher valence edge in PbS"}, "standard_errors": {}, "definitions": {"valence_offset_eV": "The film's valence edge less the substrate's.", "conduction_offset_eV": "The film's conduction edge less the substrate's.", "work_of_separation_J_per_m2": "The energy to part the interface into two relaxed slabs, with the film still strained.", "shortest_distance_across_A": "The shortest distance between an atom of the substrate and one of the film.", "interface_dipole_eV": "How far joining raises the film's levels against the substrate's, from where a common vacuum level puts them."}, "search": ["the learned potential PET-MAD, with D3's dispersion, relaxed 32 placings, and has a work of separation of 0.52 J/m² for this one", "Ba₅Ta₄O₁₅ ends, before relaxing and in one cell of its face, in Ba, O₃ at 0.5 Å, Ta at 1.4 Å, BaO₃ at 2.8 Å", "PbS ends, before relaxing and in one cell of its face, in PbS, PbS at 3.0 Å"], "other_endings": [], "bonding": "shortest distance across 2.53 Å (Pb–O, the film's atom first); contacts within 1.17 times their covalent radii and 0.7 Å of both atoms' shortest: S–Ba 4.6 per nm² at 3.15–3.53 Å, Pb–Ba 4.6 per nm² at 3.48–3.81 Å", "structure": {"cell_A": [[5.779, 0.0, 0.0], [-2.889, 15.014, 0.0], [0.0, 0.0, 60.48]], "symbols": "Ba O O O Ta Ba O O O Ta Ba O O O Ta O O O Ba Ta O O O Ba Ba O O O Ta Ba O O O Ta Ba O O O Ta O O O Ba Ta O O O Ba Ba O O O Ta Ba O O O Ta Ba O O O Ta O O O Ba Ta O O O Ba Ba O O O Ta Ba O O O Ta Ba O O O Ta O O O Ba Ta O O O Ba Ba O O O Ta Ba O O O Ta Ba O O O Ta O O O Ba Ta O O O Ba Ba O O O Ta Ba O O O Ta Ba O O O Ta O O O Ba Ta O O O Ba Pb S Pb S Pb S Pb S Pb S Pb S Pb S Pb S Pb S Pb S Pb S Pb S Pb S Pb S Pb S Pb S Pb S Pb S Pb S Pb S Pb S Pb S Pb S Pb S Pb S Pb S Pb S Pb S Pb S Pb S Pb S Pb S Pb S Pb S Pb S Pb S Pb S Pb S Pb S Pb S", "substrate_atoms": 144, "positions_from_the_learned_potential_A": [[0.0, 3.34, 7.62], [2.89, 3.37, 7.94], [1.41, 0.82, 7.93], [4.36, 0.81, 7.94], [5.78, 0.0, 8.78], [2.89, 1.67, 9.95], [-0.0, 1.7, 10.25], [1.42, 4.15, 10.25], [4.37, 4.15, 10.25], [-0.0, 3.34, 11.3], [0.0, 0.0, 12.52], [4.33, 2.5, 12.52], [1.44, 2.5, 12.52], [-0.0, 5.0, 12.52], [2.89, 1.67, 13.74], [2.89, 3.32, 14.77], [1.46, 0.84, 14.77], [4.32, 0.84, 14.77], [-0.0, 3.34, 15.02], [0.0, 0.0, 16.22], [-0.0, 1.64, 17.08], [1.47, 4.18, 17.08], [4.31, 4.18, 17.08], [2.89, 1.67, 17.61], [-0.0, 3.34, 19.22], [2.89, 3.36, 19.75], [1.42, 0.82, 19.75], [4.36, 0.82, 19.75], [0.0, 0.0, 20.6], [2.89, 1.67, 21.81], [-0.0, 1.68, 22.05], [1.43, 4.16, 22.05], [4.35, 4.16, 22.05], [-0.0, 3.34, 23.08], [0.0, 0.0, 24.3], [4.33, 2.5, 24.3], [1.44, 2.5, 24.3], [-0.0, 5.0, 24.3], [2.89, 1.67, 25.5], [2.88, 3.32, 26.56], [1.46, 0.85, 26.52], [4.3, 0.87, 26.59], [-0.0, 3.33, 26.83], [0.05, 0.04, 28.0], [0.12, 1.64, 28.87], [1.43, 4.23, 28.81], [4.24, 4.14, 28.91], [2.98, 1.62, 29.19], [2.89, 8.35, 7.62], [0.0, 8.38, 7.94], [4.3, 5.83, 7.93], [1.47, 5.81, 7.94], [2.89, 5.01, 8.78], [-0.0, 6.67, 9.95], [2.89, 6.71, 10.25], [-1.47, 9.16, 10.25], [1.48, 9.16, 10.25], [2.89, 8.34, 11.3], [2.89, 5.0, 12.52], [1.44, 7.51, 12.52], [-1.44, 7.51, 12.52], [2.89, 10.01, 12.52], [-0.0, 6.67, 13.74], [-0.0, 8.32, 14.77], [4.35, 5.85, 14.77], [1.43, 5.85, 14.77], [2.89, 8.34, 15.02], [2.89, 5.0, 16.22], [2.89, 6.65, 17.08], [-1.42, 9.19, 17.08], [1.42, 9.19, 17.08], [-0.0, 6.67, 17.61], [2.89, 8.34, 19.22], [-0.0, 8.37, 19.75], [4.31, 5.83, 19.75], [1.47, 5.83, 19.75], [2.89, 5.0, 20.6], [-0.0, 6.67, 21.81], [2.89, 6.69, 22.05], [-1.46, 9.17, 22.05], [1.46, 9.17, 22.05], [2.89, 8.34, 23.08], [2.89, 5.0, 24.3], [1.44, 7.51, 24.3], [-1.44, 7.51, 24.3], [2.89, 10.01, 24.3], [-0.01, 6.68, 25.51], [-0.05, 8.32, 26.57], [4.37, 5.84, 26.58], [1.43, 5.89, 26.56], [2.86, 8.35, 26.84], [2.87, 4.99, 28.01], [2.93, 6.62, 28.93], [-1.54, 9.31, 28.93], [1.3, 9.04, 28.92], [-0.04, 6.48, 29.24], [0.0, 13.35, 7.62], [2.89, 13.38, 7.94], [1.41, 10.83, 7.93], [-1.42, 10.82, 7.94], [-0.0, 10.01, 8.78], [2.89, 11.68, 9.95], [-0.0, 11.71, 10.25], [1.42, 14.16, 10.25], [-1.41, 14.16, 10.25], [-0.0, 13.35, 11.3], [-0.0, 10.01, 12.52], [-1.44, 12.51, 12.52], [1.44, 12.51, 12.52], [2.89, -0.0, 12.52], [2.89, 11.68, 13.74], [2.89, 13.33, 14.77], [1.46, 10.85, 14.77], [-1.46, 10.85, 14.77], [-0.0, 13.35, 15.02], [-0.0, 10.01, 16.22], [-0.0, 11.65, 17.08], [1.47, 14.19, 17.08], [-1.47, 14.19, 17.08], [2.89, 11.68, 17.61], [-0.0, 13.35, 19.22], [2.89, 13.37, 19.75], [1.42, 10.83, 19.75], [-1.42, 10.83, 19.75], [-0.0, 10.01, 20.6], [2.89, 11.68, 21.81], [-0.0, 11.69, 22.05], [1.43, 14.17, 22.05], [-1.43, 14.17, 22.05], [-0.0, 13.35, 23.08], [-0.0, 10.01, 24.3], [-1.44, 12.51, 24.3], [1.44, 12.51, 24.3], [2.89, -0.0, 24.3], [2.89, 11.67, 25.52], [2.87, 13.31, 26.55], [1.5, 10.83, 26.6], [-1.45, 10.87, 26.58], [0.04, 13.33, 26.84], [-0.06, 9.98, 28.06], [0.07, 11.6, 28.92], [1.54, 14.24, 28.93], [-1.43, 14.18, 28.76], [2.9, 11.84, 29.2], [4.51, 1.91, 52.86], [1.62, 1.89, 52.8], [1.62, 1.92, 50.02], [4.52, 1.91, 50.07], [4.51, 1.92, 46.91], [1.62, 1.92, 46.91], [1.62, 1.92, 43.93], [4.51, 1.92, 43.93], [4.51, 1.92, 40.94], [1.62, 1.92, 40.94], [1.62, 1.92, 37.95], [4.51, 1.92, 37.95], [4.35, 1.9, 35.01], [1.43, 1.93, 34.88], [1.24, 1.97, 32.18], [4.24, 1.89, 32.13], [-1.27, 7.92, 52.86], [1.62, 7.9, 52.8], [1.62, 7.92, 50.02], [-1.26, 7.91, 50.07], [-1.27, 7.92, 46.91], [1.62, 7.92, 46.91], [1.62, 7.92, 43.93], [-1.27, 7.92, 43.93], [-1.27, 7.92, 40.94], [1.62, 7.92, 40.94], [1.62, 7.92, 37.95], [-1.27, 7.92, 37.95], [-1.17, 7.92, 34.84], [1.7, 7.97, 35.02], [2.39, 8.16, 31.0], [-0.83, 7.96, 32.0], [1.62, 4.92, 52.86], [4.51, 4.9, 52.8], [4.51, 4.92, 50.02], [1.63, 4.91, 50.07], [1.62, 4.92, 46.91], [4.51, 4.92, 46.91], [4.51, 4.92, 43.93], [1.62, 4.92, 43.93], [1.62, 4.92, 40.94], [4.51, 4.92, 40.94], [4.51, 4.92, 37.95], [1.62, 4.92, 37.95], [1.56, 5.11, 34.82], [4.43, 4.88, 34.81], [4.24, 4.73, 32.03], [1.58, 5.05, 32.05], [-1.27, 13.92, 52.86], [1.62, 13.91, 52.8], [1.62, 13.93, 50.02], [-1.26, 13.92, 50.07], [-1.27, 13.93, 46.91], [1.62, 13.93, 46.91], [1.62, 13.93, 43.93], [-1.27, 13.93, 43.93], [-1.27, 13.93, 40.94], [1.62, 13.93, 40.94], [1.62, 13.93, 37.95], [-1.27, 13.93, 37.95], [-1.33, 13.9, 34.8], [1.55, 13.95, 34.83], [1.52, 13.97, 32.02], [-1.4, 14.07, 32.04], [1.62, 10.92, 52.86], [-1.27, 10.9, 52.8], [-1.27, 10.92, 50.02], [1.63, 10.91, 50.07], [1.62, 10.92, 46.91], [-1.27, 10.92, 46.91], [-1.27, 10.92, 43.93], [1.62, 10.92, 43.93], [1.62, 10.92, 40.94], [-1.27, 10.92, 40.94], [-1.27, 10.92, 37.95], [1.62, 10.92, 37.95], [1.79, 10.83, 34.92], [-1.05, 10.89, 34.75], [-0.76, 10.74, 31.96], [1.96, 10.87, 32.05]], "relaxed_positions_A": [[0.0, 3.34, 7.62], [2.89, 3.37, 7.94], [1.41, 0.82, 7.93], [4.36, 0.81, 7.94], [5.78, 0.0, 8.78], [2.89, 1.67, 9.95], [-0.0, 1.7, 10.25], [1.42, 4.15, 10.25], [4.37, 4.15, 10.25], [-0.0, 3.34, 11.3], [0.0, 0.0, 12.52], [4.33, 2.5, 12.52], [1.44, 2.5, 12.52], [0.0, 5.0, 12.52], [2.89, 1.67, 13.74], [2.89, 3.32, 14.77], [1.46, 0.84, 14.77], [4.32, 0.84, 14.77], [0.0, 3.34, 15.02], [0.0, 0.0, 16.22], [0.0, 1.64, 17.08], [1.47, 4.18, 17.08], [4.31, 4.18, 17.08], [2.89, 1.67, 17.61], [0.0, 3.34, 19.22], [2.89, 3.36, 19.75], [1.42, 0.82, 19.75], [4.36, 0.82, 19.75], [0.0, 0.0, 20.6], [2.89, 1.67, 21.81], [0.0, 1.68, 22.05], [1.43, 4.16, 22.05], [4.35, 4.16, 22.05], [0.0, 3.34, 23.08], [0.0, 0.0, 24.3], [4.33, 2.5, 24.3], [1.44, 2.5, 24.3], [0.0, 5.0, 24.3], [2.89, 1.67, 25.51], [2.88, 3.32, 26.55], [1.46, 0.85, 26.52], [4.3, 0.86, 26.58], [-0.0, 3.33, 26.83], [0.04, 0.03, 28.0], [0.12, 1.64, 28.87], [1.43, 4.23, 28.8], [4.25, 4.14, 28.9], [2.98, 1.62, 29.21], [2.89, 8.35, 7.62], [0.0, 8.38, 7.94], [4.3, 5.83, 7.93], [1.47, 5.81, 7.94], [2.89, 5.01, 8.78], [-0.0, 6.67, 9.95], [2.89, 6.71, 10.25], [-1.47, 9.16, 10.25], [1.48, 9.16, 10.25], [2.89, 8.34, 11.3], [2.89, 5.0, 12.52], [1.44, 7.51, 12.52], [-1.44, 7.51, 12.52], [2.89, 10.01, 12.52], [0.0, 6.67, 13.74], [0.0, 8.32, 14.77], [4.35, 5.85, 14.77], [1.43, 5.85, 14.77], [2.89, 8.34, 15.02], [2.89, 5.0, 16.22], [2.89, 6.65, 17.08], [-1.42, 9.19, 17.08], [1.42, 9.19, 17.08], [0.0, 6.67, 17.61], [2.89, 8.34, 19.22], [0.0, 8.37, 19.75], [4.31, 5.83, 19.75], [1.47, 5.83, 19.75], [2.89, 5.0, 20.6], [0.0, 6.67, 21.81], [2.89, 6.69, 22.05], [-1.46, 9.17, 22.05], [1.46, 9.17, 22.05], [2.89, 8.34, 23.08], [2.89, 5.0, 24.3], [1.44, 7.51, 24.3], [-1.44, 7.51, 24.3], [2.89, 10.01, 24.3], [-0.01, 6.68, 25.52], [-0.05, 8.32, 26.57], [4.37, 5.84, 26.58], [1.43, 5.89, 26.56], [2.86, 8.35, 26.85], [2.88, 4.99, 28.01], [2.94, 6.62, 28.93], [-1.55, 9.33, 28.93], [1.29, 9.03, 28.92], [-0.04, 6.47, 29.27], [0.0, 13.35, 7.62], [2.89, 13.38, 7.94], [1.41, 10.83, 7.93], [-1.42, 10.82, 7.94], [-0.0, 10.01, 8.78], [2.89, 11.68, 9.95], [-0.0, 11.71, 10.25], [1.42, 14.16, 10.25], [-1.41, 14.16, 10.25], [-0.0, 13.35, 11.3], [0.0, 10.01, 12.52], [-1.44, 12.51, 12.52], [1.44, 12.51, 12.52], [2.89, 0.0, 12.52], [2.89, 11.68, 13.74], [2.89, 13.33, 14.77], [1.46, 10.85, 14.77], [-1.46, 10.85, 14.77], [0.0, 13.35, 15.02], [0.0, 10.01, 16.22], [0.0, 11.65, 17.08], [1.47, 14.19, 17.08], [-1.47, 14.19, 17.08], [2.89, 11.68, 17.61], [0.0, 13.35, 19.22], [2.89, 13.37, 19.75], [1.42, 10.83, 19.75], [-1.42, 10.83, 19.75], [0.0, 10.01, 20.6], [2.89, 11.68, 21.81], [0.0, 11.69, 22.05], [1.43, 14.17, 22.05], [-1.43, 14.17, 22.05], [0.0, 13.35, 23.08], [0.0, 10.01, 24.3], [-1.44, 12.51, 24.3], [1.44, 12.51, 24.3], [2.89, 0.0, 24.3], [2.89, 11.67, 25.53], [2.87, 13.31, 26.55], [1.5, 10.83, 26.59], [-1.44, 10.87, 26.57], [0.03, 13.33, 26.85], [-0.06, 9.98, 28.06], [0.08, 11.6, 28.9], [1.53, 14.24, 28.92], [-1.43, 14.18, 28.76], [2.9, 11.84, 29.23], [4.52, 1.92, 52.86], [1.63, 1.9, 52.8], [1.63, 1.92, 50.02], [4.53, 1.91, 50.07], [4.52, 1.92, 46.91], [1.63, 1.92, 46.91], [1.63, 1.92, 43.93], [4.52, 1.92, 43.93], [4.52, 1.92, 40.94], [1.63, 1.92, 40.94], [1.63, 1.92, 37.95], [4.52, 1.92, 37.95], [4.33, 1.89, 35.04], [1.42, 1.93, 34.89], [1.22, 1.99, 32.19], [4.24, 1.91, 32.13], [-1.26, 7.93, 52.86], [1.63, 7.91, 52.8], [1.63, 7.93, 50.02], [-1.25, 7.92, 50.07], [-1.26, 7.93, 46.91], [1.63, 7.93, 46.91], [1.63, 7.93, 43.93], [-1.26, 7.93, 43.93], [-1.26, 7.93, 40.94], [1.63, 7.93, 40.94], [1.63, 7.93, 37.95], [-1.26, 7.93, 37.95], [-1.17, 7.91, 34.87], [1.72, 7.98, 34.99], [2.36, 8.17, 31.05], [-0.85, 7.96, 32.02], [1.63, 4.92, 52.86], [4.52, 4.91, 52.8], [4.52, 4.93, 50.02], [1.64, 4.92, 50.07], [1.63, 4.93, 46.91], [4.52, 4.93, 46.91], [4.52, 4.93, 43.93], [1.63, 4.93, 43.93], [1.63, 4.93, 40.94], [4.52, 4.93, 40.94], [4.52, 4.93, 37.95], [1.63, 4.93, 37.95], [1.54, 5.11, 34.85], [4.41, 4.88, 34.83], [4.25, 4.76, 32.07], [1.55, 5.01, 32.07], [-1.26, 13.93, 52.86], [1.63, 13.91, 52.8], [1.63, 13.93, 50.02], [-1.25, 13.93, 50.07], [-1.26, 13.93, 46.91], [1.63, 13.93, 46.91], [1.63, 13.93, 43.93], [-1.26, 13.93, 43.93], [-1.26, 13.93, 40.94], [1.63, 13.93, 40.94], [1.63, 13.93, 37.95], [-1.26, 13.93, 37.95], [-1.34, 13.89, 34.83], [1.53, 13.96, 34.85], [1.48, 13.99, 32.04], [-1.38, 14.07, 32.05], [1.63, 10.93, 52.86], [-1.26, 10.91, 52.8], [-1.26, 10.93, 50.02], [1.64, 10.92, 50.07], [1.63, 10.93, 46.91], [-1.26, 10.93, 46.91], [-1.26, 10.93, 43.93], [1.63, 10.93, 43.93], [1.63, 10.93, 40.94], [-1.26, 10.93, 40.94], [-1.26, 10.93, 37.95], [1.63, 10.93, 37.95], [1.8, 10.82, 34.95], [-1.05, 10.88, 34.77], [-0.77, 10.75, 31.99], [1.96, 10.85, 32.07]], "largest_force_eV_per_A": 0.036}, "notes_on_the_results": {"warnings": ["Spin–orbit coupling may close or invert PbS's gap, so its edges may be out by a few tenths of an eV.", "The joined cell has rearranged, moving an atom of Pb in PbS by 1.2 Å, and another search could end elsewhere.", "The comparison with measurements had no search of the whole zone, and took every spin–orbit shift from r²SCAN, so it doesn't test how the edges of PbS are found here."]}, "run_times": ["structure search with the learned potential PET-MAD and D3 (224 atoms): 523 s on 16 vCPUs (Intel Xeon).", "r²SCAN+rVV10 potentials and edges of a bulk crystal in our DFT code, 2 runs (2 to 24 atoms): 5 to 6 s each on 16 vCPUs (AMD EPYC).", "HSE06 band edges of a bulk crystal in our DFT code (24 atoms): 8 s on 60 vCPUs (AMD EPYC).", "HSE06 band edges of a bulk crystal in our DFT code (2 atoms): 8 s on 16 vCPUs (AMD EPYC).", "r²SCAN+rVV10 relaxation of a slab in our DFT code, 3 runs (80 to 224 atoms): 53 to 1,627 s each on 16 vCPUs (AMD EPYC).", "r²SCAN+rVV10 single point of a slab in our DFT code, 3 runs (80 to 224 atoms): 64 to 584 s each on 16 vCPUs (AMD EPYC).", "HSE06 band edges of Ba₅Ta₄O₁₅, at listed points and over the zone, in our DFT code (24 atoms): 30 s on 16 vCPUs (Intel Xeon).", "HSE06 band edges of PbS, at listed points and over the zone, in our DFT code (2 atoms): 9 s on 16 vCPUs (AMD EPYC).", "HSE06 band edges of PbS over the zone, without and with spin–orbit coupling, each started from r²SCAN, in our DFT code (2 atoms): 54 s on 16 vCPUs (Intel Xeon)."]}